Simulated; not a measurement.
{"title": "Ordered monolayers of R–COOH (R = butyl) on bare WC(0001), ending in W", "method": "Plane-wave PAW DFT in VASP 6.6.1, at 0 K with no vibrations. rev-vdW-DF2 relaxed the structures, and r²SCAN+rVV10, optB88-vdW and BEEF-vdW are single points on those. The three vdW-DFs use VASP's recommended PAW datasets at 500 eV, and r²SCAN+rVV10 harder ones at 600 eV. The single points have real-space projectors, a dipole correction and on a metal a finer mesh of k-points than the relaxations. Smearing is Gaussian, of 0.15 eV on a metal and otherwise 0.03, and energies are extrapolated to none. At each density, rigid molecules with extended chains were packed from random starts, the learned potential PET-MAD-S with D3 relaxed and varied the best of those, and DFT relaxed the lowest few. The free molecule is the lowest of up to four conformers, with its chain extended. A second search on the potential began from the lowest arrangements of the heads and their protons that it had found with ethyl tails.", "known_errors": "This kind of calculation missed our marks against measured monolayers, each of which was compared at its measured density, or else at the one with the lowest energy per molecule. For 33 layers the change of work function was off by 0.5 to 0.6 eV (69 to 87%, by the functional), mostly too negative, which is about as poor as guessing one value. Only 8 of those were measured from a clean face, and there rev-vdW-DF2 was off by 0.4 eV (56%). The tilts of 22 were off by 23° (109%), mostly too large. The thicknesses of 13 were off by 18%, and the densities of 18 by 19%, both mostly too small. The energies are unchecked. A second, harder search of 55 random layers found a packing over 0.1 eV lower for 3 of them, by up to 0.3 eV (16%). It moved their changes of work function, which depend strongly on the packing, by about 0.14 eV (12%) on average, and by up to 1.6 eV. Finer k-points moved 16 layers' energies by at most 0.02 eV (0.3% on average). The layer is a perfect crystal with at most three molecules in its cell, on a flat face. So small a cell can space the heads unevenly, which overstates a layer's crowding. A real layer has disordered chains, domains and pinholes, and may rebuild the face, as thiolates do on Cu, Ag and Au by binding adatoms. The search started from the stated form of the head, with acidic protons free to move, so another form may be lower. No barrier to forming the layer, or to its falling apart, was calculated. The energies leave out the entropy that a gas loses on binding, and any solvent, so they don't by themselves say which density forms. ", "face": {"name": "bare WC(0001), ending in W", "made": "The slab was cut from the bulk crystal, with 7 atomic layers, and W outermost on both sides. The lowest 3 are held at the bulk's places. It keeps the lattice constants of r²SCAN+rVV10, and was relaxed again in each layer's own cell."}, "molecule": {"formula": "C₅H₁₀O₂", "smiles": "OC(=O)CCCC", "R": "butyl"}, "equation": "R–COOH → RCOO* + ½ H₂", "notation": "* marks what is on the face, and a negative energy is downhill from the clean face and the gas. A tilt is from the face's normal, and the thickness runs from the clean face's highest atom to each molecule's highest, both other than H, and is averaged over the cell's molecules. The change of work function is that of the vacuum level over the face, against that under the slab.", "layers": [{"molecules_per_nm²": 5.47, "area_per_molecule_Å²": 18.3, "molecules_in_the_cell": 2, "k_points": "6×9", "energy_of_the_equation_per_molecule_eV": {"rev-vdW-DF2": -2.4, "r²SCAN+rVV10": -2.42, "optB88-vdW": -2.58, "BEEF-vdW": -1.73}, "energy_per_area_in_rev-vdW-DF2_eV_per_nm²": -13.1, "change_of_work_function_eV": {"rev-vdW-DF2": -1.24, "r²SCAN+rVV10": -1.41, "optB88-vdW": -1.18, "BEEF-vdW": -1.15}, "work_function_of_the_clean_slab_eV": {"rev-vdW-DF2": 5.13, "r²SCAN+rVV10": 5.15, "optB88-vdW": 5.08, "BEEF-vdW": 5.1}, "tilt_of_each_tail_degrees": [36, 24], "thickness_Å": 6.7, "gauche_bonds_within_the_cell's_tails": 0, "each_molecule's_bonds_to_the_face_Å": ["O–W 2.09, O–W 2.09", "O–W 2.02, O–W 2.03, C–W 2.44, C–W 2.47, C–W 2.55"], "packings_relaxed_with_the_potential": 239, "DFT's_other_packings_above_it_eV_per_molecule": [0.05, 0.08], "notes_on_the_results": {"doubts": ["A carboxylate has bent over, and binds through its carbon too, with two single C–O bonds. Its dipole is unlike the upright form's."]}}, {"molecules_per_nm²": 4.55, "area_per_molecule_Å²": 22.0, "molecules_in_the_cell": 1, "k_points": "9×9", "energy_of_the_equation_per_molecule_eV": {"rev-vdW-DF2": -2.32, "r²SCAN+rVV10": -2.32, "optB88-vdW": -2.43, "BEEF-vdW": -1.57}, "energy_per_area_in_rev-vdW-DF2_eV_per_nm²": -10.6, "change_of_work_function_eV": {"rev-vdW-DF2": -0.72, "r²SCAN+rVV10": -0.86, "optB88-vdW": -0.65, "BEEF-vdW": -0.6}, "work_function_of_the_clean_slab_eV": {"rev-vdW-DF2": 5.12, "r²SCAN+rVV10": 5.15, "optB88-vdW": 5.07, "BEEF-vdW": 5.09}, "tilt_of_each_tail_degrees": [16], "thickness_Å": 6.3, "gauche_bonds_within_the_cell's_tails": 0, "each_molecule's_bonds_to_the_face_Å": ["O–W 2.02, O–W 2.03, C–W 2.44, C–W 2.49, C–W 2.55"], "packings_relaxed_with_the_potential": 200, "DFT's_other_packings_above_it_eV_per_molecule": [0.2, 0.26, 0.3], "notes_on_the_results": {"doubts": ["A carboxylate has bent over, and binds through its carbon too, with two single C–O bonds. Its dipole is unlike the upright form's."]}}, {"molecules_per_nm²": 3.9, "area_per_molecule_Å²": 25.6, "molecules_in_the_cell": 2, "k_points": "4×8", "energy_of_the_equation_per_molecule_eV": {"rev-vdW-DF2": -2.29, "r²SCAN+rVV10": -2.31, "optB88-vdW": -2.45, "BEEF-vdW": -1.68}, "energy_per_area_in_rev-vdW-DF2_eV_per_nm²": -8.9, "change_of_work_function_eV": {"rev-vdW-DF2": -1.24, "r²SCAN+rVV10": -1.41, "optB88-vdW": -1.19, "BEEF-vdW": -1.14}, "work_function_of_the_clean_slab_eV": {"rev-vdW-DF2": 5.12, "r²SCAN+rVV10": 5.15, "optB88-vdW": 5.1, "BEEF-vdW": 5.11}, "tilt_of_each_tail_degrees": [55, 57], "thickness_Å": 5.5, "gauche_bonds_within_the_cell's_tails": 0, "each_molecule's_bonds_to_the_face_Å": ["O–W 2.06, O–W 2.11", "O–W 2.00, O–W 2.03, C–W 2.43, C–W 2.46, C–W 2.55"], "packings_relaxed_with_the_potential": 236, "DFT's_other_packings_above_it_eV_per_molecule": [0.13, 0.16, 0.17], "notes_on_the_results": {"doubts": ["A carboxylate has bent over, and binds through its carbon too, with two single C–O bonds. Its dipole is unlike the upright form's."]}}], "between_the_densities": {"molecules_per_nm²_with_the_lowest_energy_per_molecule": {"rev-vdW-DF2": 5.47, "r²SCAN+rVV10": 5.47, "optB88-vdW": 5.47, "BEEF-vdW": 5.47}, "one_density_is_within_0.05_eV_of_the_lowest_in_every_method": true, "energy_of_each_added_molecule_eV": {"from 3.90 to 4.55 per nm²": {"rev-vdW-DF2": -2.5, "r²SCAN+rVV10": -2.4, "optB88-vdW": -2.3, "BEEF-vdW": -0.9}, "from 4.55 to 5.47 per nm²": {"rev-vdW-DF2": -2.8, "r²SCAN+rVV10": -2.9, "optB88-vdW": -3.4, "BEEF-vdW": -2.5}}, "note": "An added molecule's energy is a small difference between two layers, which magnifies their errors several times."}, "structure_of_one_layer": {"molecules_per_nm²": 4.55, "cell_Å": [[-2.518, -4.361, 0.0], [2.518, -4.361, 0.0], [0.0, 0.0, 36.0]], "atoms_Å": ["W 0.00 -5.81 1.00 held", "C -0.84 -1.45 2.42 held", "W 0.00 -5.81 3.83 held", "C -0.84 -1.45 5.26", "W 0.00 -5.82 6.68", "C -0.84 -1.45 8.12", "W -0.00 -5.81 9.54", "W 0.00 -2.91 1.00 held", "C 1.68 -2.91 2.42 held", "W 0.00 -2.91 3.83 held", "C 1.68 -2.91 5.26", "W 0.00 -2.90 6.68", "C 1.69 -2.91 8.12", "W -0.00 -2.91 9.49", "W 0.00 0.00 1.00 held", "C -0.84 -4.36 2.42 held", "W 0.00 0.00 3.83 held", "C -0.84 -4.36 5.26", "W -0.00 0.00 6.68", "C -0.84 -4.36 8.13", "W 0.01 0.01 9.54", "O -2.73 -1.21 11.54", "C -3.41 -0.02 11.37", "O -4.78 -0.10 11.54", "C -2.77 1.20 12.01", "C -2.10 0.88 13.36", "C -3.13 0.48 14.43", "C -2.46 0.15 15.76", "H -3.53 1.99 12.14", "H -1.88 1.62 11.42", "H -1.36 0.08 13.22", "H -1.55 1.78 13.69", "H -3.87 1.29 14.56", "H -3.70 -0.40 14.07", "H -3.20 -0.15 16.52", "H -1.73 -0.66 15.65", "H -1.92 1.03 16.16"]}, "run_times": ["rev-vdW-DF2 relaxation of a molecule in VASP, with the learned potential PET-MAD-S choosing the steps, 2 runs (17 atoms): 191 to 204 s each on 32 vCPUs (AMD EPYC).", "single points of a molecule in VASP, in rev-vdW-DF2, optB88-vdW, BEEF-vdW (17 atoms): 233 s on 32 vCPUs (AMD EPYC).", "single points of a molecule in VASP, in r²SCAN+rVV10 (17 atoms): 247 s on 32 vCPUs (Intel Xeon).", "rev-vdW-DF2 relaxation of a molecule in VASP, with the learned potential PET-MAD-S choosing the steps (2 atoms): 160 s on 8 vCPUs (AMD EPYC).", "single points of a molecule in VASP, in rev-vdW-DF2, optB88-vdW, BEEF-vdW (2 atoms): 206 s on 8 vCPUs (AMD EPYC).", "single points of a molecule in VASP, in r²SCAN+rVV10 (2 atoms): 183 s on 8 vCPUs (AMD EPYC).", "search over packings with the learned potential PET-MAD-S and D3, 12 runs (55 to 81 atoms): 273 to 808 s each on 32 vCPUs (AMD EPYC, Intel Xeon).", "rev-vdW-DF2 relaxation in VASP, with the learned potential PET-MAD-S choosing the steps, 7 runs (67 to 81 atoms): 1,362 to 4,940 s each on 32 vCPUs (AMD EPYC, Intel Xeon).", "rev-vdW-DF2 relaxation in VASP, with the learned potential PET-MAD-S choosing the steps, 11 runs (21 to 49 atoms): 674 to 2,464 s each on 16 vCPUs (AMD EPYC, Intel Xeon).", "single points in VASP, in rev-vdW-DF2, optB88-vdW, BEEF-vdW, 3 runs (67 to 81 atoms): 2,709 to 4,278 s each on 32 vCPUs (AMD EPYC, Intel Xeon).", "single points in VASP, in r²SCAN+rVV10, 6 runs (21 to 81 atoms): 2,052 to 5,804 s each on 32 vCPUs (AMD EPYC, Intel Xeon).", "single points in VASP, in rev-vdW-DF2, with spin, 2 runs (67 to 81 atoms): 711 to 839 s each on 32 vCPUs (AMD EPYC, Intel Xeon).", "single points in VASP, in rev-vdW-DF2, optB88-vdW, BEEF-vdW, 5 runs (21 to 49 atoms): 1,799 to 3,816 s each on 16 vCPUs (AMD EPYC).", "search over packings with the learned potential PET-MAD-S and D3, 6 runs (31 to 37 atoms): 94 to 320 s each on 16 vCPUs (AMD EPYC, Intel Xeon).", "single points in VASP, in rev-vdW-DF2, with spin (37 atoms): 443 s on 16 vCPUs (Intel Xeon)."]}